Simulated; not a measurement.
{"formula": "Fr2Cu3ZrF12", "space_group": "R-3m", "property": "refractive index and optical absorption", "method": {"name": "r²SCAN by independent particles, moved to HSE06's gap, without excitons, local fields, phonons or spin–orbit coupling", "program": "dft", "known_error": "We have no test on magnets, and in our tests on 54 other crystals with direct gaps over 1.2 eV, it missed the refractive index measured below the gap by 3% on average."}, "notes": ["The onsets share the error of HSE06's gap. In our tests on 44 magnetic insulators of 3d metals, HSE06 missed the measured gap, mostly an edge of absorption, by 0.7 eV on average, and was usually too wide.", "Coordinates of k are in the reciprocal axes of the conventional cell.", "The remaining notes are on the crystal's structure and ground state.", "Nearly all the compounds of Fr from which the hull is built are copies of like elements' compounds, so a missing competing phase is likelier than usual.", "r²SCAN can choose the wrong magnetic order, or give one to a crystal that really has none."], "caution": "Some of these results are doubtful; see the notes after them.", "values": {"refractive_index_at_long_wavelengths": 1.5, "electronic_permittivity": 2.26, "refractive_index_at_589_nm": 1.51, "refractive_index_at_589_nm_by_polarisation": {"across c": 1.54, "along c": 1.47}, "birefringence_at_long_wavelengths": 0.071, "birefringence_at_589_nm": 0.079, "abbe_number": 64, "onset_of_direct_absorption_at_1_per_μm_eV": 5.0, "onset_above_band_gap_eV": 0.29, "onset_of_direct_absorption_at_10_per_μm_eV": 5.76, "direct_absorption_at_589_nm_per_μm": 0, "efficiency_of_an_ideal_solar_cell_0.5_μm_thick_by_direct_absorption_percent": 0.0}, "structure": {"cell": {"a": 7.168, "c": 20.648}, "sites": [["Fr", "6c", 0, 0, 0.3942], ["Cu", "9d", 0.5, 0, 0.5], ["Zr", "3a", 0, 0, 0], ["F", "18h", 0.129, 0.871, 0.179], ["F", "18h", 0.1349, 0.8651, 0.9456]], "relaxed_in": "r²SCAN", "starting_structure": "a guess, made by putting other elements into another crystal's structure, with its cell estimated from like compounds, by learned potentials and a fit to DFT's volumes"}, "ground_state": {"method": "r²SCAN", "program": "dft", "energy_above_hull_meV_per_atom": 0, "magnetic_order": "ferrimagnetic", "kind_of_order_is_decided_in_this_method": false}, "notes_on_the_results": {"notes": ["Every transition is moved up by 3.44 eV, which makes the least direct gap 4.70 eV, as in HSE06. That is also its band gap.", "The transition across r²SCAN's least direct gap, at the zone-boundary point k = (0, 0, 1.5), is forbidden or nearly so: its Kane energy 2|p|²/m is under 0.01 eV. No transition at that point up to 3.0 eV higher has a mean Kane energy of 1 eV.", "Some polarisation reaches 1 per μm at 4.93 eV, and at 7.82 eV all of them do, a spread of 2.89 eV. By axis, it is first reached at 4.96 eV across c and 7.81 eV along c. In between, the strongest absorption falls back to 0.98 per μm, at 7.65 eV.", "Up to 12 eV, the mean ε₂, smoothed by 0.1 eV, has 5 peaks, of which the lowest in energy and the most prominent are 1.0 at 6.3 eV, 0.69 at 8.4 eV, 0.55 at 9.5 eV and 2.5 at 11.9 eV.", "The shift exceeds the gap that it corrects, so the strength of the absorption near the edge is uncertain. Where that absorption is strong, the index is uncertain too, even at long wavelengths. In a magnet one shift for all transitions is crude, and those within an ion's own shell, which colour many such crystals, are missing. Its magnetic order, with its orbitals, has less symmetry than the given structure, and so adds to any difference between polarisations. Domains, or warmth, would average that part out.", "The order of its spins splits polarisations that the given structure makes alike, so the spread of the onsets is unsure, and the birefringence may owe something to that order.", "The remaining notes are on the crystal's structure and ground state.", "The magnetic order is undecided, since the lowest states are too close to rank with confidence.", "The gap depends on the order: in r²SCAN and on the same k-points, another state, with opposed spins and no net moment, has a gap that is 0.18 eV wider.", "A non-collinear magnetic order, of which none was calculated, is likely to be lower.", "In its magnetic order, a distortion shifts atoms by up to 0.02 Å, which is averaged out in the structure that is given.", "Without a U, the gap in r²SCAN of a compound with moments on an open d shell can be several times too narrow."]}, "run_times": {"this_property": ["HSE06 single point with band energies (18 atoms, 3×3×3 k-mesh, bands at 6 k-points, spin-polarised): 85 s on 32 vCPUs (Intel Xeon).", "r²SCAN single point with independent-particle optics, 2 runs (18 atoms, 200 k-points, spin-polarised): 2.3 min (1 k-point for the optics, 30 empty bands) and 20 min (67 empty bands, k·p interpolation between the k-points) on 16 vCPUs (Intel Xeon).", "Together these used 6.7 vCPU-hours."]}}